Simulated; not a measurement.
{"property": "nucleation of a metal on a surface: a small cluster, flat against heaped", "metal": "Ir", "atoms": 6, "substrate": "α-cristobalite SiO₂(101) with 2.4 OSiMe₃ and 2.4 OH per nm²", "series": ["Ir clusters on α-cristobalite SiO₂(101) with 2.4 OSiMe₃ and 2.4 OH per nm², by the number of atoms", "Clusters of 6 atoms on α-cristobalite SiO₂(101) with 2.4 OSiMe₃ and 2.4 OH per nm², by the metal", "Clusters of 6 Ir atoms, by the substrate"], "slab": "The slab was cut from the bulk crystal, with two sheets of tetrahedra. Its lowest layers are held at the bulk's places, and their cut bonds are capped with H. Its top was annealed with the learned potential PET-MAD-S 1.6, and r²SCAN+rVV10 then chose among several forms. SiMe₃ took the place of H in half of the silanols. Its cell has 160 atoms. The groups are crowded, and this is one of several ways to place them.", "method": "Plane-wave PAW DFT, with a dipole correction, a 2×2 k-mesh and 0.03 eV of Gaussian smearing, from which the energies are extrapolated to none. r²SCAN+rVV10 (cutoff 570 eV) chose the structures. PBEsol (510 eV) and rev-vdW-DF2 (510 eV) relaxed those again wherever they give a value, with no wider search. All are on r²SCAN+rVV10's lattice. HSE06+D3(BJ) (510 eV) gives single points on r²SCAN+rVV10's structures. In the DFT code each final energy had a search for lower electronic states with collinear spins, which doesn't try every magnetic order. There is no spin–orbit, zero-point or thermal term, and no vibrations were calculated. The free atom is in each method's lowest state, which needn't be the real atom's.", "search": "The learned potentials PET-MAD-S v1.6.0 and PET-OMat-S v1.0.0 (with D3) and a third one relaxed 638 random, grown and altered starts, some of them as deep as the lone adatom, and any that split or came within 4.3 Å of its periodic image was dropped. r²SCAN+rVV10 at 450 eV on a 1×1 k-mesh shifted off Γ began to relax 55 of their low structures, and went on with 10, of which 4 had the full settings. A potential also chose some of the relaxations' steps, but every structure here ends on DFT's own forces (at most 0.06 eV/Å, or 0.08 in the other relaxed methods). PBEsol's values for the flat cluster of 3 are from another structure, which another search had chosen, and which is 0.25 eV lower in that method.", "definitions": "A cluster is heaped if an atom sits on top of others, or stands over 1.2 Å above one and clearly further from the slab, so an upright one counts. Any other is called flat, and can be tilted, puckered or even three-dimensional. Either may be a saddle. One under which a bond of the slab has parted counts apart, as reacted. Reactions, alloying and defects weren't searched for. But for their difference, the energies are of the lower of flat and heaped, and a positive binding is a gain.", "known_errors": "This method missed our own marks against measurements. In r²SCAN+rVV10, dimers' binding on metals had a median error of 47% (0.09 eV; always guessing the measured median gives 34%), too strong in 6 of 14, with the right sign in 10 of 11 changes over 0.1 eV. Lone atoms' binding, nearly all on metals, had a median error of 26% (0.53 eV; always guessing the measured median gives 15%), too strong in 21 of 26, with the right sign in 48 of 62 changes over 0.1 eV. Whether the flat cluster of six is the lower gave the observed wetting in 50 of 59 pairs, and wrongly said 'wets' in 9 and 'does not wet' in 0, while guessing that metals alone are wetted gets 50. No nitride, silica or passivated face was among these. A search of twice the effort from another seed, on 25 random pairs of this sort, ended over 0.1 eV lower for 8 of 129 structures and as much higher for 1 (by at most 1.2 eV, or 11% of that one's binding against free atoms). It found 6 forms that the first hadn't, and missed 3. With a denser mesh (and a metal one layer thicker) or a wider sheet, the binding per atom of 12 clusters of four against free atoms moved by at most 0.09 eV (2%). Heaped less flat moved by at most 0.11 eV (10% of its mean size), but for one case whose new search missed the lowest heap, by 2.0 eV.", "doubts": ["Some of these results are doubtful; see the notes after them."], "note": "Its flat form's atoms differ in height by 1.1 Å, so that form isn't a level layer.", "energies_eV": {"heaped less flat, for the whole cluster (positive if flat is lower)": {"r²SCAN+rVV10": -1.17, "rev-vdW-DF2": -0.86, "HSE06+D3(BJ)": -1.03}, "binding per atom, against lone adatoms": {"r²SCAN+rVV10": 2.51, "rev-vdW-DF2": 2.6, "HSE06+D3(BJ)": 2.19}, "binding of the last atom, against a lone adatom": {"r²SCAN+rVV10": 3.91, "rev-vdW-DF2": 3.91}, "energy per atom over the bulk metal": {"r²SCAN+rVV10": 3.22, "rev-vdW-DF2": 3.15}, "binding per atom, against free atoms": {"r²SCAN+rVV10": 4.36, "rev-vdW-DF2": 4.56, "HSE06+D3(BJ)": 3.85}, "binding against two clusters, of 4 and 2 atoms": {"r²SCAN+rVV10": 4.78, "rev-vdW-DF2": 4.79, "HSE06+D3(BJ)": 4.15}, "binding against two clusters, of 3 and 3 atoms": {"r²SCAN+rVV10": 4.03, "rev-vdW-DF2": 4.34}}, "agreement_on_the_sign": {"heaped less flat, for the whole cluster (positive if flat is lower)": "all 3 methods agree", "binding per atom, against lone adatoms": "all 3 methods agree"}, "changes_of_form": ["In PBEsol the heaped cluster reacted with the surface."], "reacted_over_the_lowest_intact_in_r²SCAN+rVV10_eV": -1.37, "structures_in_r²SCAN+rVV10": {"surface_cell_ang": [[12.86, 0.0], [-2.05, 12.69]], "flat": {"shape": "three-dimensional", "raised_atoms": 0, "distances_between_neighbours_ang": [2.33, 2.33, 2.35, 2.35, 2.4, 2.41, 2.46, 2.53, 3.3], "each_atom's_nearest_in_the_slab_ang": ["H 2.00, H 2.16, C 2.48", "H 2.41, H 2.63", "H 2.91, H 3.02, H 3.13, H 3.18, H 3.26", "H 1.95, H 2.17, C 2.36", "H 1.94, C 2.49", "H 2.01, H 2.22, C 2.50"], "heights_over_the_clean_slab's_highest_atom_but_H_ang": [-1.13, -0.35, -0.66, -0.05, -0.06, -0.79], "largest_move_of_a_slab_atom_but_H_ang": 1.33, "bader_charge_e": -0.04, "atoms'_Hirshfeld_moments_muB": [-0.3, 0.4, -1.3, -0.2, 0.5, 0.9], "moment_of_the_cell_muB": 0.0, "highest_filled_and_lowest_empty_level_on_the_mesh_from_the_vacuum_eV": [-4.28, -3.7], "binding_within_the_cluster_lifted_off_and_frozen_eV": 22.31, "binding_of_that_frozen_cluster_to_the_slab_eV": 2.68, "distance_to_its_periodic_image_ang": 8.1, "atoms_from_its_middle_ang": ["Ir -1.12 -0.74 -0.62", "Ir 0.82 0.44 0.16", "Ir -2.45 1.11 -0.15", "Ir -0.56 2.32 0.46", "Ir 0.65 -2.07 0.45", "Ir 2.65 -1.06 -0.28"], "nearest_slab_atoms_ang": ["H 0.18 -3.78 -0.33", "H 0.99 3.38 -0.08", "H -1.89 -2.09 -1.88", "H 4.56 -0.86 0.29", "H -2.80 -2.04 -0.26", "H 0.12 4.16 1.40", "H 4.41 -0.63 -1.57", "H -0.99 -3.48 1.12", "C 0.67 4.34 0.45", "H 2.82 -1.92 -2.48", "H 0.12 0.77 -2.13", "C -2.66 -2.59 -1.22", "C -0.67 -4.17 0.32", "C 5.08 -0.63 -0.69", "H 2.67 2.21 0.76", "H -2.37 4.12 -0.35", "H -4.65 -0.69 0.46", "O 3.61 -2.39 -2.83", "H -3.32 3.37 -2.15", "H 5.46 0.38 -0.59", "H -0.32 -5.08 0.80", "H -3.59 -2.48 -1.78", "H 1.64 4.74 0.77", "Si -0.31 5.36 -0.81", "H 4.25 1.50 1.07", "O 0.18 1.16 -3.02", "C -2.11 5.19 -0.33"]}, "heaped": {"shape": "three-dimensional", "raised_atoms": 2, "distances_between_neighbours_ang": [2.3, 2.4, 2.4, 2.4, 2.41, 2.42, 2.44, 2.48, 2.5], "each_atom's_nearest_in_the_slab_ang": ["H 1.92, C 2.47", "H 2.20, H 2.25, C 2.59", "O 2.48", "H 1.76, C 2.46, O 2.59", "H 2.43", "H 3.02, H 3.41"], "heights_over_the_clean_slab's_highest_atom_but_H_ang": [-0.96, -0.27, -2.0, -1.41, 0.14, 1.19], "largest_move_of_a_slab_atom_but_H_ang": 0.99, "bader_charge_e": 0.03, "atoms'_Hirshfeld_moments_muB": [1.0, 0.7, 0.8, 0.7, 1.0, 1.3], "moment_of_the_cell_muB": 6.0, "highest_filled_and_lowest_empty_level_on_the_mesh_from_the_vacuum_eV": [-4.04, -3.22], "binding_within_the_cluster_lifted_off_and_frozen_eV": 23.8, "binding_of_that_frozen_cluster_to_the_slab_eV": 2.36, "distance_to_its_periodic_image_ang": 9.5, "atoms_from_its_middle_ang": ["Ir 0.81 -1.60 -0.41", "Ir 1.74 0.50 0.28", "Ir -1.05 -0.48 -1.45", "Ir -0.03 1.65 -0.86", "Ir -1.61 0.49 0.69", "Ir 0.14 -0.56 1.74"], "nearest_slab_atoms_ang": ["H -0.13 3.13 0.08", "H 0.09 -3.37 -0.20", "H 2.47 2.33 1.26", "H 3.57 1.76 -0.08", "H 1.00 -3.37 -1.84", "H -3.76 0.65 -0.44", "C 0.60 3.98 -0.34", "C 0.24 -3.86 -1.22", "O -1.20 -1.49 -3.70", "H 2.40 -0.45 -2.00", "O -1.06 2.89 -2.88", "C 3.19 2.64 0.47", "H 0.07 4.56 -1.08", "H -0.71 -3.83 -1.74", "H -1.90 -2.60 0.82", "H -4.15 2.18 0.38", "O -2.73 -3.01 -2.21", "C -4.29 1.61 -0.54", "H -1.45 3.77 -2.79", "H 4.97 0.10 0.34", "Si 2.41 3.84 -0.74", "H 0.56 4.53 0.61", "O -0.13 0.88 -4.33", "Si -2.53 -2.47 -3.70", "H -4.41 -1.32 0.17", "O 2.94 -0.23 -2.79"]}, "reacted": {"shape": "three-dimensional", "distances_between_neighbours_ang": [2.32, 2.38, 2.4, 2.41, 2.46, 2.51, 2.51, 2.57, 2.66, 2.81, 3.15], "each_atom's_nearest_in_the_slab_ang": ["O 2.20", "C 2.06, Si 2.27", "Si 3.49", "H 2.59, H 2.59, H 2.90", "H 2.11, O 2.13", "C 2.02"], "heights_over_the_clean_slab's_highest_atom_but_H_ang": [-1.66, -1.49, 0.49, -0.15, -1.66, -0.84], "slab_bonds_parted": {"C–Si": 2}, "largest_move_of_a_slab_atom_but_H_ang": 3.06, "bader_charge_e": -0.5, "atoms'_Hirshfeld_moments_muB": [-0.2, 0.0, 0.6, 1.0, 0.4, 0.0], "moment_of_the_cell_muB": 2.0, "highest_filled_and_lowest_empty_level_on_the_mesh_from_the_vacuum_eV": [-4.04, -3.48], "distance_to_its_periodic_image_ang": 8.5, "atoms_from_its_middle_ang": ["Ir -0.55 0.98 -0.77", "Ir -0.14 -1.55 -0.61", "Ir -0.43 -0.11 1.37", "Ir 1.84 -0.40 0.74", "Ir 1.82 1.36 -0.77", "Ir -2.55 -0.28 0.04"], "nearest_slab_atoms_ang": ["C -4.12 0.88 0.59", "C 0.66 -3.34 -1.24", "H 2.30 -0.20 -2.12", "O 2.72 3.02 -1.75", "O -1.14 2.17 -2.53", "Si -2.18 -2.53 -0.44", "H 0.62 -3.10 -2.32", "H -4.73 -1.57 0.24", "H -4.79 0.95 -0.28", "H 4.29 0.41 0.46", "H 3.43 -2.14 -0.35", "H -3.75 1.89 0.82", "H -4.66 0.50 1.46", "H 1.71 -3.46 -0.97", "H -1.70 3.32 -0.12", "H -1.47 3.06 -2.34", "H 0.12 -4.27 -1.11", "H 0.04 3.65 -0.25", "H 3.11 2.69 1.49", "O 2.78 -0.98 -2.54", "Si 3.65 3.95 -0.60", "C -0.91 4.01 0.19", "C 2.96 3.70 1.11", "O -1.32 -2.14 -3.53", "H 1.90 3.93 1.17", "H -3.18 -3.01 1.77", "H 5.04 -0.56 1.73", "Si 2.77 3.26 -3.40", "O -0.29 0.26 -4.07"]}}, "states_in_HSE06+D3(BJ)": {"flat": {"moment_of_the_cell_muB": 0.0, "highest_filled_and_lowest_empty_level_on_the_mesh_from_the_vacuum_eV": [-4.72, -3.25]}, "heaped": {"moment_of_the_cell_muB": 6.0, "highest_filled_and_lowest_empty_level_on_the_mesh_from_the_vacuum_eV": [-4.24, -2.8]}, "clean slab": {"band_edges_from_the_vacuum_on_a_2x2_mesh_through_Gamma_eV": [-7.51, -0.78]}, "D3's_part_of_heaped_less_flat_which_can_jump_with_coordination_eV": 0.0}, "lone_adatom": {"binding_against_the_free_atom_eV": {"r²SCAN+rVV10": 1.85, "PBEsol": 2.61, "rev-vdW-DF2": 1.96, "HSE06+D3(BJ)": 1.66}, "in_r²SCAN+rVV10": {"each_atom's_nearest_in_the_slab_ang": ["H 1.70, H 1.78, C 2.23, C 2.30"], "heights_over_the_clean_slab's_highest_atom_but_H_ang": [-1.31], "largest_move_of_a_slab_atom_but_H_ang": 0.74, "bader_charge_e": -0.02, "atoms'_Hirshfeld_moments_muB": [1.0], "moment_of_the_cell_muB": 1.0, "highest_filled_and_lowest_empty_level_on_the_mesh_from_the_vacuum_eV": [-4.5, -3.42]}}, "free_atom's_unpaired_electrons": {"r²SCAN+rVV10": 3.0, "PBEsol": 3.0, "rev-vdW-DF2": 3.0, "HSE06+D3(BJ)": 3.0}, "bulk_metal_cohesive_energy_eV": {"r²SCAN+rVV10": 7.58, "PBEsol": 8.38, "rev-vdW-DF2": 7.71}, "clean_slab_in_r²SCAN+rVV10": {"band_edges_from_the_vacuum_on_a_2x2_mesh_through_Gamma_eV": [-6.86, -0.93]}, "other_runs": "Those of the lone adatom, the clean slab and the other references are in this pair's record of two atoms, and each smaller cluster's in its own.", "notes_on_the_results": {"doubts": ["Under the lone adatom, a slab atom over 4.5 Å away moved by 0.7 Å, so its energy may include a change of the surface itself.", "The lone adatom lies 1.3 Å below the slab's highest atom but H, and so in the surface or a hollow of it.", "Under the flat cluster of 5, a slab atom over 4.5 Å away moved by 0.9 Å, so its energy may include a change of the surface itself.", "An atom of the flat cluster of 5 lies 2.1 Å below the slab's highest atom but H, and so in the surface or a hollow of it.", "Under the heaped cluster of 5, a slab atom over 4.5 Å away moved by 1.6 Å, so its energy may include a change of the surface itself.", "An atom of the heaped cluster of 5 lies 1.4 Å below the slab's highest atom but H, and so in the surface or a hollow of it.", "Under the flat cluster, a slab atom over 4.5 Å away moved by 1.3 Å, so its energy may include a change of the surface itself.", "An atom of the flat cluster lies 1.1 Å below the slab's highest atom but H, and so in the surface or a hollow of it.", "Under the heaped cluster, a slab atom over 4.5 Å away moved by 1.0 Å, so its energy may include a change of the surface itself.", "An atom of the heaped cluster lies 2.0 Å below the slab's highest atom but H, and so in the surface or a hollow of it.", "No energy in PBEsol is given that would use r²SCAN+rVV10's heaped cluster of 4. ", "With 1, 2, 3, 4, 5 and 6 Ir a reacted structure lies lower in r²SCAN+rVV10, so the intact ones that the energies use are only metastable.", "The program questioned the state or energy of the flat cluster in r²SCAN+rVV10 (unconfirmed_state)."]}, "run_times": ["relaxations with a learned potential, and not DFT, 4 runs (166 atoms): 2 to 43 s each on one shared H100.", "search for a cluster's structures on the learned potential PET-MAD-S v1.6.0 (166 atoms): 1,555 s on 8 vCPUs (Intel Xeon).", "search for a cluster's structures on the learned potential PET-OMat-S v1.0.0 (166 atoms): 2,267 s on 8 vCPUs (Intel Xeon).", "r²SCAN+rVV10 points of a first look at a cluster (first steps chosen on PET-MAD-S v1.6.0, corrected to them), in the DFT code, 15 runs (166 atoms): 292 to 2,769 s each on 8 vCPUs (AMD EPYC, AMD EPYC 9755, Intel Xeon).", "r²SCAN+rVV10 points of a first look at a cluster (first steps chosen on PET-OMat-S v1.0.0, corrected to them), in the DFT code, 14 runs (166 atoms): 258 to 1,074 s each on 8 vCPUs (AMD EPYC, AMD EPYC 9755, Intel Xeon).", "r²SCAN+rVV10 points of a first look at a cluster, in the DFT code, 7 runs (166 atoms): 242 to 1,200 s each on 8 vCPUs (AMD EPYC, AMD EPYC 9755, Intel Xeon).", "r²SCAN+rVV10 points that relax a cluster (first steps chosen on PET-OMat-S v1.0.0, corrected to them), in the DFT code, 4 runs (166 atoms): 764 to 3,489 s each on 8 vCPUs (AMD EPYC 9755, Intel Xeon).", "r²SCAN+rVV10 points that relax a cluster (first steps chosen on PET-MAD-S v1.6.0, corrected to them), in the DFT code, 5 runs (166 atoms): 330 to 1,179 s each on 8 vCPUs (AMD EPYC, Intel Xeon).", "r²SCAN+rVV10 points that relax a cluster, with the search for lower states (first steps chosen on PET-OMat-S v1.0.0, corrected to them), in the DFT code (166 atoms): 4,688 s on 16 vCPUs (Intel Xeon).", "r²SCAN+rVV10 points that relax a cluster, with the search for lower states (first steps chosen on PET-MAD-S v1.6.0, corrected to them), in the DFT code, 3 runs (166 atoms): 888 to 2,187 s each on 16 vCPUs (Intel Xeon).", "search for a cluster's structures at the lone adatom's depth, on the learned potential PET-MAD-S v1.6.0, 3 runs (166 atoms): 522 to 1,058 s each on 16 vCPUs (AMD EPYC).", "search for a cluster's structures at the lone adatom's depth, on the learned potential PET-OMat-S v1.0.0, 3 runs (166 atoms): 547 to 1,129 s each on 16 vCPUs (AMD EPYC).", "r²SCAN+rVV10 points of a first look at a cluster (first steps chosen on PET-MAD-S v1.6.0, corrected to them), in the DFT code, 10 runs (166 atoms): 27 to 44 s each on one H100.", "r²SCAN+rVV10 points of a first look at a cluster (first steps chosen on PET-OMat-S v1.0.0, corrected to them), in the DFT code, 9 runs (166 atoms): 26 to 49 s each on one H100.", "r²SCAN+rVV10 points that relax a cluster (first steps chosen on PET-OMat-S v1.0.0, corrected to them), in the DFT code (166 atoms): 38 s on one H100.", "PBEsol points that relax a cluster, with the search for lower states (first steps chosen on PET-OMat-S v1.0.0, corrected to them), in the DFT code (166 atoms): 1,273 s on 16 vCPUs (Intel Xeon 6975P-C).", "rev-vdW-DF2 points that relax a cluster, with the search for lower states (first steps chosen on PET-OMat-S v1.0.0, corrected to them), in the DFT code (166 atoms): 375 s on 16 vCPUs (AMD EPYC).", "HSE06+D3(BJ) single point of a cluster on its slab, with the search for lower states, in the DFT code, 2 runs (166 atoms): 8,620 to 9,597 s each on 32 vCPUs (AMD EPYC, AMD EPYC 9755).", "r²SCAN+rVV10 single points of a cluster lifted off its slab, with the search for lower states, in the DFT code, 2 runs (6 atoms): 761 to 1,332 s each on 8 vCPUs (AMD EPYC 9755).", "PBEsol points that relax a cluster, with the search for lower states (first steps chosen on PET-MAD-S v1.6.0, corrected to them), in the DFT code (166 atoms): 682 s on 16 vCPUs (AMD EPYC).", "rev-vdW-DF2 points that relax a cluster, with the search for lower states (first steps chosen on PET-MAD-S v1.6.0, corrected to them), in the DFT code (166 atoms): 509 s on 16 vCPUs (AMD EPYC)."]}